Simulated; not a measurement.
{"formula": "Au2F5", "space_group": "P-1", "property": "band gap", "method": {"name": "HSE06, without phonons or spin–orbit coupling, but for the values that name the coupling", "program": "dft", "known_error": "We have no test on such magnets, and in our tests on 44 magnetic insulators of 3d metals HSE06 missed the measured gap by 0.7 eV on average."}, "notes": ["The least direct gap is taken within one spin.", "That is with the moments along c, and is only an estimate, since a magnet's band edges may be other states in the two methods.", "The remaining notes are on the crystal's structure and ground state.", "r²SCAN can choose the wrong magnetic order, or give one to a crystal that really has none."], "caution": "The crystal's structure or ground state is in some doubt; see the notes after the results.", "structure": {"cell": {"a": 5.16, "b": 7.673, "c": 11.523, "alpha": 91.6, "beta": 91.29, "gamma": 68.69}, "sites": [["Au", "1a", 0, 0, 0], ["Au", "1b", 0, 0, 0.5], ["Au", "1c", 0, 0.5, 0], ["Au", "1g", 0, 0.5, 0.5], ["Au", "2i", 0.4301, 0.2298, 0.2304], ["Au", "2i", 0.4468, 0.7437, 0.2521], ["F", "2i", 0.032, 0.8237, 0.8732], ["F", "2i", 0.1095, 0.7434, 0.5568], ["F", "2i", 0.0685, 0.8957, 0.341], ["F", "2i", 0.1865, 0.7847, 0.099], ["F", "2i", 0.2083, 0.412, 0.8447], ["F", "2i", 0.3233, 0.3207, 0.5947], ["F", "2i", 0.311, 0.4577, 0.3243], ["F", "2i", 0.385, 0.3808, 0.0896], ["F", "2i", 0.5264, 0.9168, 0.6337], ["F", "2i", 0.4515, 0.996, 0.8646]], "relaxed_in": "r²SCAN", "starting_structure": "a guess, made by putting other elements into another crystal's structure, and relaxing or resizing it with learned potentials"}, "values": {"band_gap_eV": 1.64, "gap_type": "between opposite spins", "valence_top_at": "Γ", "conduction_bottom_at": "Γ", "least_direct_gap_eV": 1.77, "least_direct_gap_at": "Γ", "band_gap_with_spin_orbit_eV": 1.58, "sizes_of_the_largest_moments_within_atomic_spheres_μB": {"Au": 0.55}}, "ground_state": {"method": "r²SCAN", "program": "dft", "energy_above_hull_meV_per_atom": 21, "band_gap_eV": 0.45, "band_gap_with_spin_orbit_eV": 0.39, "magnetic_order": "ferrimagnetic"}, "notes_on_the_results": {"notes": ["The valence top is in the spin of the positive moments, and the conduction bottom in the other.", "The gap with spin–orbit coupling is HSE06's, less the 0.06 eV that the coupling takes from the gap in r²SCAN on this structure.", "The remaining notes are on the crystal's structure and ground state.", "The crystal's relaxation moved far from the starting structure.", "Its opposed Au moments are equal, as in an antiferromagnet, and it counts as ferrimagnetic only because no symmetry relates their sites."]}, "run_times": {"this_property": ["HSE06 single point with band energies (28 atoms, 24 k-points, bands at 7 k-points, spin-polarised): 77 s on 32 vCPUs (AMD EPYC)."]}}